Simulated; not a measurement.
{"formula": "Fr2VAs2", "space_group": "Ibam", "property": "effective masses", "method": {"name": "r²SCAN+rVV10 without spin–orbit coupling or phonons, as the bare bands' conductivity masses, averaged over each edge's carriers at 300 K", "program": "The DFT code and BoltzTraP2 26.3.1", "known_error": "We have no test on magnets, whose masses depend strongly on the functional."}, "notes": ["A carrier's mass is the harmonic mean over directions.", "The distance to the next band is the least at one k-point, among the states within 0.1 eV of the edge.", "The masses are averaged over magnetic domains.", "Spin–orbit coupling on its heavy atoms can change the masses markedly.", "The moments are held in their order, which a real crystal may have lost at 300 K. Another order, even of nearly the same energy, can halve or double a heavy mass.", "Values are capped at 50 mₑ. A heavier mass is only rough, and the interpolation's noise can make it far too light.", "The remaining notes are on the crystal's structure and ground state.", "Nearly all the compounds of Fr from which the hull is built are copies of like elements' compounds, so a missing competing phase is likelier than usual.", "r²SCAN+rVV10 can choose the wrong magnetic order, or give one to a crystal that really has none."], "caution": "Some of these results are doubtful; see the notes after them.", "values": {"electron_mass_mₑ": 0.22, "electron_masses_by_direction_mₑ": {"along c": 0.077, "along b": 2.1, "along a": 7.2}, "electron_density_of_states_mass_mₑ": 0.95, "effective_density_of_conduction_states_at_300_K_per_cm3": 2.3e+19, "distance_to_the_next_conduction_band_of_its_spin_eV": 0.73, "hole_mass_mₑ": 0.28, "hole_masses_by_direction_mₑ": {"along c": 0.092, "along b": "over 50", "along a": "over 50"}, "hole_density_of_states_mass_mₑ": 2.1, "effective_density_of_valence_states_at_300_K_per_cm3": 7.8e+19, "distance_to_the_next_valence_band_of_its_spin_eV": 0.1}, "structure": {"cell": {"a": 7.853, "b": 14.708, "c": 6.371}, "sites": [["Fr", "8j", 0.155, 0.344, 0], ["V", "4a", 0, 0, 0.25], ["As", "8j", 0.1639, 0.0879, 0]], "relaxed_in": "r²SCAN+rVV10", "starting_structure": "a guess, made by putting other elements into another crystal's structure, with its cell estimated from like compounds, by learned potentials and a fit to DFT's volumes"}, "ground_state": {"method": "r²SCAN+rVV10", "program": "dft", "energy_above_hull_meV_per_atom": 0, "magnetic_order": "antiferromagnetic", "kind_of_order_is_decided_in_this_method": false}, "notes_on_the_results": {"notes": ["Holes: 0.092 mₑ along c, 91 along b and 280 along a, with a harmonic mean of 0.28. Their density-of-states mass, with all bands and valleys, is 2.13 mₑ. At the edge's own wavevector, the next band of its spin lies 0.31 eV lower. Among the states within 0.1 eV of the edge, that vertical distance falls to about 0.10 eV.", "The gap of these bands, 0.16 eV, is well under HSE06's, 0.87, but HSE06 can overstate the gaps of such compounds, so either may be the nearer.", "The real crystal may be a metal, without these band edges.", "The magnetic cell is twice as large as the crystal's primitive cell. That folds the bands, so the next band can be the same one, brought from another wavevector.", "The remaining notes are on the crystal's structure and ground state.", "The magnetic order is undecided, since the lowest states are too close to rank with confidence.", "The ground state's band edges weren't searched for again with spin–orbit coupling, so its gap with that may be too wide.", "Calculated moments can open a gap as narrow as this crystal's in one that is really a metal, as r²SCAN's do in TaSe₂, though a real gap may also be wider."]}, "run_times": {"this_property": ["r²SCAN+rVV10 single point with band energies, 6 runs (20 atoms, 128 k-points, spin-polarised): from 2.6 min (bands at 31 k-points) to 12 min (bands at 320 k-points) on 16 vCPUs (Intel Xeon), summing to 53 min.", "BoltzTraP2, band interpolation and Boltzmann transport (20 atoms, 10 bands, 652 irreducible k-points): 22 s on 4 vCPUs (AMD EPYC).", "Together these used 14 vCPU-hours."]}}